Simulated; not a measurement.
{"material": "Fm-3m LaSe(100) on I23 Bi₁₂SiO₂₀(100)", "family": "metals on semiconductors and insulators", "design": {"substrate": "Bi12SiO20", "film": "LaSe", "fit": 1}, "method": "One abrupt interface between two stoichiometric slabs in vacuum, at 0 K, with the film strained to the substrate. Indices are on the axes of each space group's standard setting. Each crystal was relaxed beforehand in r²SCAN+rVV10 in VASP. The learned potential PET-MAD ranked its faces and endings, and with D3 chose the arrangement, and but for magnetic metals and some other magnets set the film's thinning and inner displacements and each slab's far face, which DFT holds as they are. r²SCAN+rVV10 in our DFT code (PAW, 480 eV, dipole correction) relaxed up to 6 Å on each side of the interface, and the same atoms of each slab alone, for up to three pairs of endings. The values are those of the pair with the highest work of separation less the cost of its two cuts, which is the potential's less what the bare slabs gain in DFT. Band edges are those of the unstrained bulk crystals in HSE06, plus any spin–orbit shift, lined up by the atoms' potentials in each slab's middle, and followed to the interface along any field there. The spin–orbit shifts of Bi₁₂SiO₂₀ are HSE06's own, on that build. They're how far the whole zone's edges move, against the mean potential, when the coupling is turned on.", "check_against_measurements": {"summary": "The barriers were compared with published measurements on 249 pairs, whatever face was measured and with a pair's two barriers related by its measured gap, and were 0.45 eV off for electrons and 0.53 for holes (root mean square), with the largest misses on wide gaps. Their differences between two substrates under one metal beat predicting none, though for electrons only narrowly without the gaps of over 5 eV, but those between two metals on one substrate didn't: they were 0.44 eV off against 0.38, though 70% of those measured at 0.2 eV or more had the right sign. The works were compared with those of 62 pairs, mostly from liquid drops on ceramics or glass and then raised by 28% (the median by which the solid metals' calculated surface energies exceed their liquids' measured surface tensions), and were 0.76 J/m² too high on average, most of all on nitrides, SiC and diamond, and their differences were worse than predicting none (1.04 against 0.54 J/m²). The dipole is unchecked. Where two metals' barriers were calculated to differ by 0.65 eV or more, the measured difference was typically a third of that, so a ranking of metals is the calculation's, and may not hold in real contacts. The 25 electron barriers that were calculated at 0.6 eV or less, with 1.5 eV or more for holes, were 0.5 eV too low on average. About a fifth of the library was added after this comparison: most of its magnets, ordered alloys and semimetals, every crystal of over 24 atoms, and those with Pr, Nd or a noble gas. Eleven electron barriers with those metals, seven of them Cr's, were then 0.77 eV off, or 0.43 without Cr on BN, which was 2.2 eV too low. Three more were stopped unfinished.", "properties": {"electron barrier": {"bar": "missed, with an error in a change of substrate of 0.63 eV, against a bar of 0.40 and 1.31 for predicting no change", "least_change_taken_as_resolved": "0.65 eV"}, "hole barrier": {"bar": "missed, with an error in a change of substrate of 0.80 eV, against a bar of 0.40 and 1.71 for predicting no change", "least_change_taken_as_resolved": "0.8 eV"}}, "failed": {"a barrier's change between two metals on one substrate": "an error of 0.44 eV, against a bar of 0.40 and 0.38 for predicting no change", "work of separation": "an error in a change of 1.04 J/m², against a bar of 0.45 and 0.54 for predicting no change"}}, "known_limit": "Against measurements of liquid metals on crystals with a gap, this method's works of separation did worse than predicting no change. They are those of ideal, clean faces, and can be many times the measured ones, above all on diamond, SiC and nitrides.", "warnings": ["Only those faces of Bi₁₂SiO₂₀ that have small cells were tried, so it may have one of lower energy.", "Nothing tests how far the two crystals would react in time, or whether this interface could be grown. Other faces, endings or oxygen contents can give very different values."], "caution": "Some of these results are doubtful; see the notes after them.", "substrate": {"formula": "Bi12SiO20", "space_group": "I23", "lattice_lengths_A": [10.07, 10.07, 10.07], "face": "(100)", "cells_in_the_ending": 1, "outer_planes_before_relaxing": "O₂, Bi₄SiO₄ at 1.0 Å, O₂ at 1.9 Å, O₂ at 2.3 Å", "on_the_relaxed_bare_face": "each element's outermost atom lies at a depth of 0.0 Å for O, 0.7 Å for Bi and 0.8 Å for Si", "hse06_gap_eV": 3.2, "r2scan_rvv10_gap_without_spin_orbit_coupling_eV": 2.82, "spin_orbit_coupling_included": true, "bare_ionisation_energy_eV": 6.61, "bare_electron_affinity_eV": 3.41}, "film": {"formula": "LaSe", "space_group": "Fm-3m", "lattice_lengths_A": [6.083, 6.083, 6.083], "face": "(100)", "cells_in_the_ending": 1, "outer_planes_before_relaxing": "LaSe, LaSe at 3.0 Å", "on_the_relaxed_bare_face": "each element's outermost atom lies at a depth of 0.0 Å for Se and 0.3 Å for La", "note": "The lattice lengths are the unstrained crystal's, and the bare levels the strained film's.", "bare_work_function_eV": 2.22}, "fit": "5 cells of LaSe(100) on 1 of Bi₁₂SiO₂₀(100), with [031] along [001], in 101.4 Å² and 172 atoms; the film is strained by +4.7% and +4.7% in the plane and −1.6% along its normal", "values": {"electron_barrier_eV": 0.07, "hole_barrier_eV": 3.14, "work_of_separation_J_per_m2": 1.92, "shortest_distance_across_A": 2.12, "interface_dipole_eV": -1.26}, "standard_errors": {}, "definitions": {"electron_barrier_eV": "The substrate's conduction edge less the Fermi level.", "hole_barrier_eV": "The Fermi level less the substrate's valence edge.", "work_of_separation_J_per_m2": "The energy to part the interface into two relaxed slabs, with the film still strained.", "shortest_distance_across_A": "The shortest distance between an atom of the substrate and one of the film.", "interface_dipole_eV": "How far joining raises the film's levels against the substrate's, from where a common vacuum level puts them."}, "search": ["the learned potential PET-MAD, with D3's dispersion, relaxed 32 placings of 2 pairs of endings, and has a work of separation of 1.92 J/m² for this one", "Bi₁₂SiO₂₀ ends, before relaxing and in one cell of its face, in O₂, Bi₄SiO₄ at 1.0 Å, O₂ at 1.9 Å, O₂ at 2.3 Å", "LaSe ends, before relaxing and in one cell of its face, in LaSe, LaSe at 3.0 Å"], "other_endings": ["in the same DFT with Bi₁₂SiO₂₀ ending in O₂, Bi₄O₂ at 0.5 Å, O₄ at 1.2 Å, Bi₄O₂ at 1.8 Å, which ranks 0.28 J/m² behind: electron barrier 0.18 eV, hole barrier 3.02 eV, dipole −0.52 eV and work of separation 1.64 J/m², with a bare ionisation energy of 5.75 eV for Bi₁₂SiO₂₀ and La–O nearest across (its joined cell's furthest atom, of O, moved 1.94 Å; less sure, for a rearranged joined cell, a rearranged bare slab and the start of a reaction or of mixing)"], "bonding": "shortest distance across 2.12 Å (La–O, the film's atom first); contacts within 1.17 times their covalent radii and 0.7 Å of both atoms' shortest: La–O 7.9 per nm² at 2.12–2.35 Å, Se–Bi 1.0 per nm² at 2.98 Å, La–Bi 2.0 per nm² at 3.34–3.81 Å", "structure": {"cell_A": [[10.07, 0.0, 0.0], [0.0, 10.07, 0.0], [0.0, 0.0, 44.8]], "symbols": "O O Bi Bi Bi Bi O O O O O O O O Bi Bi Bi Bi O O O O Bi Bi O O Si O O Bi Bi O O O O Bi Bi Bi Bi O O O O O O O O Bi Bi Bi Bi O O O O Bi Bi O O Si O O Bi Bi O O O O Bi Bi Bi Bi O O O O O O O O Bi Bi Bi Bi O O O O Bi Bi O O Si O O Bi Bi O O O O Bi Bi Bi Bi O O O O O O O O Bi Bi Bi Bi O O O O Bi Bi O O Si O O Bi Bi O O La Se La Se La Se La Se La Se La Se La Se La Se La Se La Se La Se La Se La Se La Se La Se La Se La Se La Se La Se La Se", "substrate_atoms": 132, "positions_from_the_learned_potential_A": [[6.63, 5.03, 6.93], [3.43, 5.04, 6.94], [6.82, 9.82, 7.43], [3.25, 0.26, 7.43], [4.97, 6.69, 7.38], [5.09, 3.38, 7.38], [7.86, 7.98, 7.74], [2.21, 2.1, 7.75], [9.87, 3.73, 7.88], [0.2, 6.36, 7.86], [4.95, 1.27, 8.1], [5.12, 8.81, 8.09], [3.08, 7.05, 8.57], [6.98, 3.03, 8.57], [9.78, 8.18, 8.68], [0.28, 1.9, 8.68], [1.93, 5.15, 8.44], [8.12, 4.93, 8.44], [2.47, 9.9, 9.3], [7.6, 0.17, 9.3], [5.77, 6.12, 9.4], [4.3, 3.95, 9.41], [3.26, 8.15, 10.4], [6.81, 1.93, 10.4], [1.31, 2.55, 10.45], [8.75, 7.52, 10.44], [5.03, 5.04, 10.42], [8.76, 2.58, 10.7], [1.31, 7.5, 10.7], [6.82, 8.32, 10.71], [3.25, 1.75, 10.71], [6.08, 4.23, 11.37], [3.99, 5.86, 11.36], [2.44, 0.16, 11.93], [7.63, 9.91, 11.93], [1.83, 4.89, 12.31], [8.24, 5.18, 12.31], [9.92, 1.76, 12.38], [0.15, 8.31, 12.38], [3.05, 3.05, 12.54], [7.02, 7.02, 12.54], [4.9, 8.73, 13.03], [5.17, 1.34, 13.03], [9.94, 6.38, 13.11], [0.13, 3.69, 13.11], [8.08, 1.99, 13.6], [1.99, 8.08, 13.6], [4.89, 3.28, 13.76], [5.18, 6.79, 13.76], [6.86, 0.15, 13.83], [3.21, 9.92, 13.83], [7.51, 4.9, 14.24], [2.56, 5.17, 14.24], [0.95, 0.95, 14.63], [9.12, 9.12, 14.63], [8.31, 3.21, 15.44], [1.76, 6.86, 15.44], [6.38, 7.59, 15.45], [3.69, 2.48, 15.45], [0.0, 0.0, 15.59], [3.69, 7.59, 15.72], [6.38, 2.48, 15.72], [1.76, 3.21, 15.73], [8.31, 6.86, 15.73], [0.95, 9.12, 16.54], [9.12, 0.95, 16.54], [7.51, 5.17, 16.93], [2.56, 4.9, 16.93], [6.86, 9.92, 17.34], [3.21, 0.15, 17.34], [4.89, 6.79, 17.41], [5.18, 3.28, 17.41], [8.08, 8.08, 17.57], [1.99, 1.99, 17.57], [9.94, 3.69, 18.06], [0.13, 6.38, 18.06], [4.9, 1.34, 18.14], [5.17, 8.73, 18.14], [3.05, 7.02, 18.63], [7.02, 3.05, 18.63], [9.92, 8.31, 18.79], [0.15, 1.76, 18.79], [1.83, 5.18, 18.86], [8.24, 4.89, 18.86], [2.48, 9.94, 19.28], [7.59, 0.13, 19.28], [5.99, 5.99, 19.67], [4.08, 4.08, 19.67], [3.28, 8.24, 20.47], [6.79, 1.83, 20.47], [1.34, 2.56, 20.49], [8.73, 7.51, 20.49], [5.04, 5.04, 20.62], [8.73, 2.56, 20.75], [1.34, 7.51, 20.75], [6.79, 8.24, 20.77], [3.28, 1.83, 20.77], [6.05, 4.09, 21.54], [4.1, 5.93, 21.63], [2.51, 0.14, 21.98], [7.6, 9.83, 22.07], [1.85, 4.88, 22.49], [8.18, 5.11, 22.3], [9.94, 1.75, 22.37], [0.25, 8.37, 22.45], [3.04, 3.05, 22.62], [6.97, 6.93, 22.58], [4.97, 8.74, 23.34], [5.23, 1.35, 23.0], [9.72, 6.49, 23.32], [0.09, 3.7, 23.13], [8.09, 1.96, 23.67], [2.04, 8.06, 23.72], [4.83, 3.26, 23.81], [5.32, 6.75, 23.93], [6.73, 0.11, 23.94], [3.12, 10.01, 23.98], [7.62, 4.91, 24.35], [2.57, 5.11, 24.45], [0.9, 0.76, 24.37], [9.32, 8.84, 24.87], [8.51, 3.12, 25.4], [2.23, 6.92, 25.71], [6.67, 7.5, 25.57], [4.15, 2.21, 25.49], [0.17, 10.02, 25.57], [5.06, 5.19, 26.74], [6.87, 2.29, 26.72], [1.58, 3.8, 26.28], [8.83, 6.76, 25.36], [1.37, 9.4, 26.51], [9.26, 0.9, 26.45], [1.04, 2.47, 37.61], [2.05, 9.51, 37.87], [2.04, 9.51, 34.79], [1.03, 2.46, 34.75], [1.05, 2.49, 31.82], [2.02, 9.55, 31.74], [1.96, 9.68, 28.62], [0.89, 2.49, 28.9], [3.05, 6.5, 37.61], [4.06, 3.47, 37.87], [4.06, 3.47, 34.79], [3.05, 6.49, 34.75], [3.1, 6.49, 31.81], [4.09, 3.47, 31.7], [4.75, 3.11, 27.4], [2.9, 6.82, 28.94], [7.08, 4.48, 37.61], [8.09, 1.46, 37.87], [8.09, 1.46, 34.79], [7.08, 4.48, 34.75], [7.07, 4.48, 31.78], [8.06, 1.43, 31.68], [8.0, 1.24, 28.31], [7.43, 4.56, 28.9], [9.09, 8.51, 37.61], [0.03, 5.49, 37.87], [0.03, 5.48, 34.79], [9.09, 8.5, 34.75], [9.05, 8.5, 31.79], [0.07, 5.5, 31.74], [0.18, 5.58, 28.68], [9.07, 8.4, 28.82], [5.06, 0.45, 37.61], [6.07, 7.5, 37.87], [6.07, 7.5, 34.79], [5.06, 0.45, 34.75], [5.06, 0.44, 31.74], [6.07, 7.47, 31.72], [5.77, 6.94, 27.64], [5.0, 0.16, 28.78]], "relaxed_positions_A": [[6.63, 5.03, 6.93], [3.43, 5.04, 6.94], [6.82, 9.82, 7.43], [3.25, 0.26, 7.43], [4.97, 6.69, 7.38], [5.09, 3.38, 7.38], [7.86, 7.98, 7.74], [2.21, 2.1, 7.75], [9.87, 3.73, 7.88], [0.2, 6.36, 7.86], [4.95, 1.27, 8.1], [5.12, 8.81, 8.09], [3.08, 7.05, 8.57], [6.98, 3.03, 8.57], [9.78, 8.18, 8.68], [0.28, 1.9, 8.68], [1.93, 5.15, 8.44], [8.12, 4.93, 8.44], [2.47, 9.9, 9.3], [7.6, 0.17, 9.3], [5.77, 6.12, 9.4], [4.3, 3.95, 9.41], [3.26, 8.15, 10.4], [6.81, 1.93, 10.4], [1.31, 2.55, 10.45], [8.75, 7.52, 10.44], [5.03, 5.04, 10.42], [8.76, 2.58, 10.7], [1.31, 7.5, 10.7], [6.82, 8.32, 10.71], [3.25, 1.75, 10.71], [6.08, 4.23, 11.37], [3.99, 5.86, 11.36], [2.44, 0.16, 11.93], [7.63, 9.91, 11.93], [1.83, 4.89, 12.31], [8.24, 5.18, 12.31], [9.92, 1.76, 12.38], [0.15, 8.31, 12.38], [3.05, 3.05, 12.54], [7.02, 7.02, 12.54], [4.9, 8.73, 13.03], [5.17, 1.34, 13.03], [9.94, 6.38, 13.11], [0.13, 3.69, 13.11], [8.08, 1.99, 13.6], [1.99, 8.08, 13.6], [4.89, 3.28, 13.76], [5.18, 6.79, 13.76], [6.86, 0.15, 13.83], [3.21, 9.92, 13.83], [7.51, 4.9, 14.24], [2.56, 5.17, 14.24], [0.95, 0.95, 14.63], [9.12, 9.12, 14.63], [8.31, 3.21, 15.44], [1.76, 6.86, 15.44], [6.38, 7.59, 15.45], [3.69, 2.48, 15.45], [0.0, 0.0, 15.59], [3.69, 7.59, 15.72], [6.38, 2.48, 15.72], [1.76, 3.21, 15.73], [8.31, 6.86, 15.73], [0.95, 9.12, 16.54], [9.12, 0.95, 16.54], [7.51, 5.17, 16.93], [2.56, 4.9, 16.93], [6.86, 9.92, 17.34], [3.21, 0.15, 17.34], [4.89, 6.79, 17.41], [5.18, 3.28, 17.41], [8.08, 8.08, 17.57], [1.99, 1.99, 17.57], [9.94, 3.69, 18.06], [0.13, 6.38, 18.06], [4.9, 1.34, 18.14], [5.17, 8.73, 18.14], [3.05, 7.02, 18.63], [7.02, 3.05, 18.63], [9.92, 8.31, 18.79], [0.15, 1.76, 18.79], [1.83, 5.18, 18.86], [8.24, 4.89, 18.86], [2.48, 9.94, 19.28], [7.59, 0.13, 19.28], [5.99, 5.99, 19.67], [4.08, 4.08, 19.67], [3.28, 8.24, 20.47], [6.79, 1.83, 20.47], [1.34, 2.56, 20.49], [8.73, 7.51, 20.49], [5.04, 5.04, 20.62], [8.73, 2.56, 20.75], [1.34, 7.51, 20.75], [6.79, 8.24, 20.77], [3.28, 1.83, 20.77], [6.05, 4.09, 21.52], [4.09, 5.95, 21.61], [2.55, 0.13, 21.97], [7.57, 9.87, 22.03], [1.86, 4.93, 22.49], [8.21, 5.16, 22.3], [9.95, 1.8, 22.41], [0.27, 8.39, 22.48], [3.03, 3.07, 22.61], [6.98, 6.98, 22.57], [5.0, 8.76, 23.36], [5.22, 1.37, 23.01], [9.78, 6.5, 23.31], [0.1, 3.76, 23.1], [8.11, 1.99, 23.64], [2.08, 8.06, 23.67], [4.81, 3.29, 23.81], [5.36, 6.78, 24.01], [6.75, 0.14, 23.92], [3.16, 10.02, 23.98], [7.65, 5.01, 24.32], [2.5, 5.09, 24.47], [0.89, 0.69, 24.31], [9.31, 8.83, 24.82], [8.36, 3.13, 25.46], [2.24, 6.96, 25.66], [6.69, 7.5, 25.6], [4.1, 2.25, 25.46], [0.14, 10.02, 25.54], [5.07, 5.17, 26.68], [6.74, 2.12, 26.86], [1.36, 3.66, 26.15], [8.87, 6.75, 25.38], [1.34, 9.39, 26.47], [9.21, 0.9, 26.39], [1.02, 2.39, 37.57], [2.03, 9.43, 37.84], [2.03, 9.43, 34.76], [1.02, 2.38, 34.72], [1.05, 2.44, 31.77], [1.99, 9.47, 31.7], [1.96, 9.58, 28.6], [0.92, 2.41, 28.82], [3.03, 6.42, 37.57], [4.05, 3.39, 37.84], [4.04, 3.39, 34.76], [3.03, 6.41, 34.72], [3.09, 6.43, 31.77], [4.07, 3.4, 31.64], [4.7, 3.09, 27.42], [2.89, 6.7, 28.85], [7.06, 4.4, 37.57], [8.07, 1.38, 37.84], [8.07, 1.38, 34.76], [7.06, 4.4, 34.72], [7.06, 4.42, 31.74], [8.05, 1.36, 31.63], [7.98, 1.16, 28.35], [7.43, 4.46, 28.86], [9.08, 8.43, 37.57], [0.02, 5.41, 37.84], [0.02, 5.41, 34.76], [9.07, 8.43, 34.72], [9.02, 8.39, 31.74], [0.05, 5.43, 31.71], [0.17, 5.47, 28.7], [9.03, 8.28, 28.72], [5.05, 0.37, 37.57], [6.06, 7.42, 37.84], [6.06, 7.42, 34.76], [5.05, 0.37, 34.72], [5.04, 0.36, 31.71], [6.05, 7.41, 31.66], [5.81, 6.89, 27.69], [4.96, 0.06, 28.74]], "largest_force_eV_per_A": 0.07}, "notes_on_the_results": {"warnings": ["The joined cell has rearranged, moving an atom of O in Bi₁₂SiO₂₀ by 2.9 Å and an atom of La in LaSe by 1.5 Å, and another search could end elsewhere.", "The crystals have begun to react or mix, and the values include that. These atoms have lost at least half of their shortest bonds to their own crystal, and are bonded to the other: 2 O of Bi₁₂SiO₂₀ (from Bi to La) and 1 La of LaSe (from Se to O).", "The comparison with measurements had no search of the whole zone, and took every spin–orbit shift from r²SCAN, so it doesn't test how the edges of Bi₁₂SiO₂₀ are found here."]}, "run_times": ["structure search with the learned potential PET-MAD and D3 (172 atoms): 735 s on 16 vCPUs (AMD EPYC).", "r²SCAN+rVV10 potentials and edges of a bulk crystal in our DFT code (33 atoms): 11 s on 16 vCPUs (AMD EPYC).", "HSE06 band edges of a bulk crystal in our DFT code (33 atoms): 18 s on 60 vCPUs (AMD EPYC).", "r²SCAN+rVV10 relaxation of a slab in our DFT code, 5 runs (40 to 172 atoms): 25 to 1,043 s each on 16 vCPUs (AMD EPYC, Intel Xeon).", "r²SCAN+rVV10 single point of a slab in our DFT code, 2 runs (172 atoms): 466 to 487 s each on 60 vCPUs (Intel Xeon).", "r²SCAN+rVV10 single point of a slab in our DFT code, 3 runs (40 to 132 atoms): 23 to 296 s each on 16 vCPUs (AMD EPYC).", "HSE06 band edges of Bi₁₂SiO₂₀, at listed points and over the zone, in our DFT code (33 atoms): 38 s on 16 vCPUs (AMD EPYC).", "HSE06 band edges of Bi₁₂SiO₂₀ over the zone, without and with spin–orbit coupling, each started from r²SCAN, in our DFT code (33 atoms): 369 s on 16 vCPUs (Intel Xeon)."]}